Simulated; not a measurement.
{"series": "Single impacts of Ne at 50 eV on monoclinic HfO₂(-111), along the normal, aimed at point 1 of an evenly scattered sequence", "what_changes": "the surface's ending or coverage, and with it the atoms at the aim", "about": "These values are gathered from the members' own records, and the series may have further members that aren't given here. A pair of members is compared in the methods that have both. The methods disagree on it if two put it in opposite orders, each by more than any stated margin, and it's otherwise too close to tell if one is within that margin. Signs are counted likewise. A percentage is null where the mean size is within the margin. Agreement between methods doesn't show that they're right.", "quantities": [{"quantity": "the projectile's greatest depth beneath the top layer of Hf atoms, in Å", "methods_and_checks": ["Each value is from one trajectory of a neutral atom into a slab at rest, by Born–Oppenheimer dynamics in VASP in the functional that is named. It hasn't been checked against measurements. That layer's height is the one above which the slab at rest has about one such atom per 30 Å²."], "members": [{"member": "bare monoclinic HfO₂(-111)", "note": "Its highest Hf, which is bonded to 6 O, lies 0.3 Å above that layer, and its highest atom of any kind 1.2 Å.", "r²SCAN": 2.27}, {"member": "fluorinated monoclinic HfO₂(-111), with 18.3 F per nm²", "note": "Its highest Hf, which is bonded to 3 O and 5 F, lies 0.3 Å above that layer, and its highest atom of any kind 2.1 Å.", "r²SCAN": 2.45}]}, {"quantity": "the greatest kinetic energy of any of the slab's atoms, in eV", "methods_and_checks": ["Each value is from one trajectory of a neutral atom into a slab at rest, by Born–Oppenheimer dynamics in VASP in the functional that is named. It hasn't been checked against measurements."], "members": [{"member": "bare monoclinic HfO₂(-111)", "r²SCAN": 18.07}, {"member": "fluorinated monoclinic HfO₂(-111), with 18.3 F per nm²", "r²SCAN": 18.34}]}, {"quantity": "the potential energy at the step with the greatest force on the projectile, in eV", "methods_and_checks": ["Single points in VASP on structures from one r²SCAN trajectory for each member, counted from the slab at rest and the projectile far away. All the methods share those structures, and what an impact leaves is partly chance, so their agreement doesn't make a jump between members a trend. No such energy has been checked against a measurement."], "members": [{"member": "bare monoclinic HfO₂(-111)", "r²SCAN": 17.7, "r²SCAN+rVV10": 17.56, "PBEsol": 16.92, "RPBE": 18.23}, {"member": "fluorinated monoclinic HfO₂(-111), with 18.3 F per nm²", "r²SCAN": 23.06, "r²SCAN+rVV10": 22.87, "PBEsol": 21.95, "RPBE": 23.71}], "agreement": {"margin": 0.2, "all methods": {"on_each_member's_sign": {"agree": 2, "disagree": 0}, "on_each_pair's_order": {"agree": 1, "disagree": 0}}, "r²SCAN+rVV10 against r²SCAN": {"on_each_member's_sign": {"agree": 2, "disagree": 0}, "on_each_pair's_order": {"agree": 1, "disagree": 0}, "mean_difference": -0.165, "mean_absolute_difference_as_percent_of_the_mean_size": 0.8, "mean_absolute_difference_in_changes_between_members_as_percent_of_their_mean_size": 0.9}, "PBEsol against r²SCAN": {"on_each_member's_sign": {"agree": 2, "disagree": 0}, "on_each_pair's_order": {"agree": 1, "disagree": 0}, "mean_difference": -0.945, "mean_absolute_difference_as_percent_of_the_mean_size": 4.6, "mean_absolute_difference_in_changes_between_members_as_percent_of_their_mean_size": 6.2}, "RPBE against r²SCAN": {"on_each_member's_sign": {"agree": 2, "disagree": 0}, "on_each_pair's_order": {"agree": 1, "disagree": 0}, "mean_difference": 0.59, "mean_absolute_difference_as_percent_of_the_mean_size": 2.9, "mean_absolute_difference_in_changes_between_members_as_percent_of_their_mean_size": 2.2}}}, {"quantity": "the lasting energy of the relaxed slab and of all that left it, in eV", "methods_and_checks": ["Single points in VASP on structures from one r²SCAN trajectory for each member, counted from the slab at rest and the projectile far away. All the methods share those structures, and what an impact leaves is partly chance, so their agreement doesn't make a jump between members a trend. No such energy has been checked against a measurement. The periodic cells are small, which can change what leaves and the damage. Such cells were tested against much larger ones with Ar, on a learned potential. Where either cell lost an atom off its top, both lost as many in about 70%. The counts of broken bonds differed by 28% of their mean. Bonds are judged by distance."], "members": [{"member": "bare monoclinic HfO₂(-111)", "r²SCAN": 3.77, "r²SCAN+rVV10": 3.67, "PBEsol": 3.69, "RPBE": 4.03}, {"member": "fluorinated monoclinic HfO₂(-111), with 18.3 F per nm²", "r²SCAN": 1.4, "r²SCAN+rVV10": 1.59, "PBEsol": 1.31, "RPBE": 0.48}], "agreement": {"margin": 0.3, "all methods": {"on_each_member's_sign": {"agree": 2, "disagree": 0}, "on_each_pair's_order": {"agree": 1, "disagree": 0}}, "r²SCAN+rVV10 against r²SCAN": {"on_each_member's_sign": {"agree": 2, "disagree": 0}, "on_each_pair's_order": {"agree": 1, "disagree": 0}, "mean_difference": 0.045, "mean_absolute_difference_as_percent_of_the_mean_size": 5.6, "mean_absolute_difference_in_changes_between_members_as_percent_of_their_mean_size": 12.2}, "PBEsol against r²SCAN": {"on_each_member's_sign": {"agree": 2, "disagree": 0}, "on_each_pair's_order": {"agree": 1, "disagree": 0}, "mean_difference": -0.085, "mean_absolute_difference_as_percent_of_the_mean_size": 3.3, "mean_absolute_difference_in_changes_between_members_as_percent_of_their_mean_size": 0.4}, "RPBE against r²SCAN": {"on_each_member's_sign": {"agree": 2, "disagree": 0}, "on_each_pair's_order": {"agree": 1, "disagree": 0}, "mean_difference": -0.33, "mean_absolute_difference_as_percent_of_the_mean_size": 22.8, "mean_absolute_difference_in_changes_between_members_as_percent_of_their_mean_size": 49.8}}}]}